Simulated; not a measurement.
{"property": "energy of slip along a plane", "host": "SiC", "host_structure": "4H", "slip": "slip by 1/3[2 -1 -1 0] on (0 0 0 1), in the shuffle set", "condition": "−2% of biaxial strain", "series": ["The slip by 1/3[2 -1 -1 0] on (0 0 0 1), in the shuffle set in 4H-SiC, by biaxial strain"], "definition": "It's the generalised stacking-fault energy: the excess over the perfect crystal, for each unit of area, as the crystal above a plane slips on that below. Its highest value is the unstable fault energy, and isn't a dislocation's Peierls barrier. On the straight path the atoms and the cell relax only along the normal. Its second half mirrors its first. On the free path they also relax sideways, at right angles to the vector. No atom relaxes along the vector, and the plane keeps its smallest cell, so a lower route may exist. Where the plane has unlike gaps between its layers of atoms, the curve is for one of them, which the structure shows. The strain lies in the fault's plane, and the crystal is free along the normal.", "method": "r²SCAN, with plane waves and PAW, in a leaning periodic cell of 16 atoms with no vacuum, and one slip plane in its 20 Å. The learned potential PET-MAD mapped 121 shifts, up to 1.1 Å to either side of the straight path, in the unstrained neutral crystal. Its lowest route gave the free path's starts. The plane waves faded out smoothly about a cutoff of 390 eV, with Gaussian smearing of 0.05 eV, and energies are taken to zero width. It was relaxed on 9×9×1 (generalised) k-points, and its energy is on 15×15×1 (generalised). The DFT code's search for lower electronic states ran on each final structure, and included magnetic ones. HSE06, PBEsol and LDA repeated the highest points as single points on r²SCAN's structures, at 390, 390 and 390 eV. The structures were scaled by 1.000 for PBEsol and 0.994 for LDA, which brings the pure host to that functional's own volume. HSE06 took the coarser mesh, and its energies add r²SCAN's change from that to the finer one. There is no spin–orbit coupling, and no vibration or temperature. Neighbours are listed out to 2.30 Å, or to 1.22 times the nearest one's distance if that is more.", "known_errors": "The energy of slip hasn't been checked against measurements. Cells half as long again moved six curves' tops by 0.3% on average. A search on a wider grid, with about four times the points, found no lower unbroken path for any of 20 curves drawn at random. The effect of strain or of carriers hasn't been checked against measurements.", "geometry_r2SCAN": {"vector_in_the_printed_cells_ang": [-1.508, 2.612, 0.0], "its_length_ang": 3.016, "gap_between_the_atomic_planes_ang": 1.889}, "straight_path": {"highest_energy_mJ_per_m2": {"r2SCAN": 4237, "HSE06": 4279, "PBEsol": 3804, "LDA": 3929}, "agreement": "The methods agree on the sign. They span 475, or 12% of their mean size.", "its_share_of_the_vector": 0.5, "steepest_slope_r2SCAN_GPa": 45.28, "curve_r2SCAN": {"share_of_the_vector": [0.1, 0.2, 0.3, 0.4, 0.5], "energy_mJ_per_m2": [294, 1152, 2423, 3680, 4237], "restoring_stress_GPa": [19.42, 36.71, 45.27, 34.04, 0.0], "expansion_along_the_normal_ang": [0.0, 0.01, 0.03, 0.07, 0.08], "gap_on_the_mesh_eV": [2.49, 2.06, 1.59, 1.18, 1.21], "shortest_distance_across_the_plane_ang": ["Si–C 1.91", "Si–C 1.96", "Si–C 2.07", "Si–C 2.24", "Si–C 2.43"]}, "at_the_highest_point_r2SCAN": {"on_the_coarser_mesh_mJ_per_m2": 4236, "nearest_inequivalent_atoms": [{"element": "Si", "height_ang": -3.53, "neighbours_ang": "3 C at 1.855, 1 C at 1.893", "bader_charge_e": 2.92}, {"element": "C", "height_ang": -1.64, "neighbours_ang": "3 Si at 1.871, 1 Si at 1.893", "bader_charge_e": -2.86}, {"element": "Si", "height_ang": -0.95, "neighbours_ang": "3 C at 1.871", "bader_charge_e": 2.67}, {"element": "C", "height_ang": 0.95, "neighbours_ang": "3 Si at 1.861", "bader_charge_e": -2.71}, {"element": "Si", "height_ang": 1.61, "neighbours_ang": "3 C at 1.861, 1 C at 1.891", "bader_charge_e": 2.9}, {"element": "C", "height_ang": 3.5, "neighbours_ang": "3 Si at 1.856, 1 Si at 1.891", "bader_charge_e": -2.92}], "cell_ang": [[3.016, 0.0, 0.0], [1.508, 2.612, 0.0], [-0.754, 1.306, 20.313]], "atoms_ang": ["C 3.016 1.741 0.901", "Si 1.508 2.612 1.538", "C 1.508 2.612 3.424", "Si 1.508 0.871 4.068", "C 1.508 0.871 5.959", "Si 1.508 2.612 6.597", "C 1.508 2.612 8.490", "Si 3.016 1.741 9.175", "C 2.262 3.047 11.077", "Si 2.262 1.306 11.732", "C 2.262 1.306 13.624", "Si 0.754 2.177 14.266", "C 0.754 2.177 16.157", "Si 2.262 1.306 16.794", "C 2.262 1.306 18.680", "Si 2.262 3.047 19.323"]}}, "free_path": {"highest_energy_mJ_per_m2": {"r2SCAN": 3941, "HSE06": 3983, "PBEsol": 3518, "LDA": 3634}, "agreement": "The methods agree on the sign. They span 465, or 12% of their mean size.", "its_share_of_the_vector": 0.5, "curve_r2SCAN": {"share_of_the_vector": [0.1, 0.2, 0.3, 0.4, 0.5, 0.6, 0.7, 0.8, 0.9], "energy_mJ_per_m2": [294, 1141, 2366, 3497, 3941, 3497, 2366, 1141, 294], "restoring_stress_GPa": [19.34, 35.99, 42.58, 28.67, 0.0, -28.67, -42.58, -35.99, -19.34], "expansion_along_the_normal_ang": [0.0, 0.01, 0.02, 0.04, 0.05, 0.04, 0.02, 0.01, 0.0], "move_to_the_side_ang": [-0.01, -0.06, -0.15, -0.3, -0.4, -0.3, -0.15, -0.06, -0.01], "gap_on_the_mesh_eV": [2.48, 2.02, 1.49, 1.11, 1.26, 1.11, 1.49, 2.02, 2.48], "shortest_distance_across_the_plane_ang": ["Si–C 1.91", "Si–C 1.96", "Si–C 2.07", "Si–C 2.23", "Si–C 2.42", "Si–C 2.23", "Si–C 2.07", "Si–C 1.96", "Si–C 1.91"]}, "at_the_highest_point_r2SCAN": {"on_the_coarser_mesh_mJ_per_m2": 3941, "nearest_inequivalent_atoms": [{"element": "Si", "height_ang": -3.49, "neighbours_ang": "3 C at 1.855, 1 C at 1.889", "bader_charge_e": 2.92}, {"element": "C", "height_ang": -1.6, "neighbours_ang": "1 Si at 1.831, 2 Si at 1.883, 1 Si at 1.889", "bader_charge_e": -2.88}, {"element": "Si", "height_ang": -0.94, "neighbours_ang": "1 C at 1.831, 2 C at 1.883", "bader_charge_e": 2.7}, {"element": "C", "height_ang": 0.94, "neighbours_ang": "1 Si at 1.847, 2 Si at 1.875", "bader_charge_e": -2.72}, {"element": "Si", "height_ang": 1.61, "neighbours_ang": "1 C at 1.847, 2 C at 1.875, 1 C at 1.889", "bader_charge_e": 2.89}, {"element": "C", "height_ang": 3.49, "neighbours_ang": "3 Si at 1.856, 1 Si at 1.889", "bader_charge_e": -2.92}], "cell_ang": [[3.016, 0.0, 0.0], [1.508, 2.612, 0.0], [-0.411, 1.504, 20.276]], "atoms_ang": ["C 3.028 1.748 0.919", "Si 1.520 2.619 1.559", "C 1.520 2.619 3.442", "Si 1.520 0.877 4.088", "C 1.516 0.875 5.977", "Si 1.516 2.616 6.618", "C 1.564 2.645 8.506", "Si 3.104 1.792 9.176", "C 2.611 3.249 11.046", "Si 2.593 1.497 11.716", "C 2.615 1.510 13.605", "Si 1.107 2.380 14.248", "C 1.108 2.381 16.138", "Si 2.616 1.510 16.777", "C 2.616 1.510 18.661", "Si 2.616 3.252 19.306"]}}, "perfect_crystal_r2SCAN": {"space_group": "P6_3mc (186)", "unstrained_cell_to_which_the_indices_refer": {"a_ang": 3.078, "b_ang": 3.078, "c_ang": 10.076, "alpha": 90.0, "beta": 90.0, "gamma": 120.0}, "bulk_modulus_at_fixed_shape_and_sites_GPa": 227, "unstrained_gap_eV": 2.61, "stress_xx_yy_zz_GPa_tension_positive": [-13.6, -13.6, 0.0], "atoms": [{"element": "C", "neighbours_ang": "3 Si at 1.855, 1 Si at 1.889", "bader_charge_e": -2.92}, {"element": "Si", "neighbours_ang": "3 C at 1.855, 1 C at 1.884", "bader_charge_e": 2.93}, {"element": "C", "neighbours_ang": "3 Si at 1.857, 1 Si at 1.884", "bader_charge_e": -2.93}, {"element": "Si", "neighbours_ang": "3 C at 1.857, 1 C at 1.889", "bader_charge_e": 2.92}]}, "run_times": ["r²SCAN relaxation of the perfect crystal, in the DFT code (8 atoms): 12 s on 8 vCPUs (AMD EPYC).", "a search of paths of slip on the learned potential PET-MAD (16 atoms): 24 s on 16 vCPUs (Intel Xeon).", "r²SCAN single points of the perfect crystal, in the DFT code (8 atoms): 15 s on 8 vCPUs (AMD EPYC).", "r²SCAN relaxations and single points along a slip, in the DFT code, 3 runs (16 atoms): 20 to 188 s each on 16 vCPUs (AMD EPYC).", "HSE06 single points on r²SCAN's structures, in the DFT code (16 atoms): 18 s on one H100.", "PBEsol search for the perfect crystal's volume, in the DFT code (8 atoms): 4 s on 8 vCPUs (AMD EPYC).", "PBEsol single points on r²SCAN's structures, in the DFT code (16 atoms): 22 s on 16 vCPUs (AMD EPYC).", "LDA search for the perfect crystal's volume, in the DFT code (8 atoms): 5 s on 8 vCPUs (AMD EPYC).", "LDA single points on r²SCAN's structures, in the DFT code (16 atoms): 18 s on 16 vCPUs (AMD EPYC)."]}